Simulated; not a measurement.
{"series": "Guests on sites of Ge at the extrinsic stacking fault on (1 1 1) in diamond-cubic Ge", "what_changes": "the guest", "about": "These values are gathered from the members' own records, and the series may have further members that aren't given here. A pair of members is compared in the methods that have both. The methods disagree on it if two put it in opposite orders, each by more than any stated margin, and it's otherwise too close to tell if one is within that margin. Signs are counted likewise. A percentage is null where the mean size is within the margin. Agreement between methods doesn't show that they're right.", "quantities": [{"quantity": "the segregation energy on the site nearest the fault's middle, in eV", "methods_and_checks": ["Each energy is against a site far from the fault, and is negative where the fault binds the guest. r²SCAN relaxed a member in VASP 6.6.1, with plane waves and PAW, and any other functional is a single point on that structure, scaled to its own volume but for HSE06, which had one k-point and adds r²SCAN's change from that to its mesh. No segregation energy has been checked against a measurement. Any checks and tests that are quoted were made in another program, our DFT code, on like cells. On 33 cases in semiconductors, the two programs' segregation energies differed on average by 0.005 eV (2%) in r²SCAN and 0.004 (2%) in HSE06, and at most by 0.04 of 1.5 eV."], "members": [{"member": "B on a site of Ge, at a charge of −1", "r2SCAN": 0.024, "HSE06": 0.021, "PBEsol": 0.021}, {"member": "B on a site of Ge, neutral, with its carrier, as in a heavily doped crystal", "note": "In HSE06 a structure had a closed gap at its one k-point.", "r2SCAN": 0.003, "HSE06": -0.006, "PBEsol": 0.002}, {"member": "C on a site of Ge, neutral", "r2SCAN": 0.003, "HSE06": -0.002, "PBEsol": -0.003}, {"member": "N on a site of Ge, at a charge of +1", "r2SCAN": -0.001, "HSE06": -0.012, "PBEsol": -0.002}, {"member": "N on a site of Ge, neutral, with its carrier, as in a heavily doped crystal", "note": "In HSE06 a structure had a closed gap at its one k-point.", "r2SCAN": -0.033, "HSE06": -0.039, "PBEsol": -0.027}, {"member": "O on a site of Ge, neutral", "r2SCAN": -0.065, "HSE06": -0.063, "PBEsol": -0.071}, {"member": "Al on a site of Ge, at a charge of −1", "r2SCAN": 0.005, "HSE06": 0.005, "PBEsol": 0.004}, {"member": "Al on a site of Ge, neutral, with its carrier, as in a heavily doped crystal", "note": "In HSE06 a structure had a closed gap at its one k-point.", "r2SCAN": -0.024, "HSE06": -0.029, "PBEsol": -0.022}, {"member": "Si on a site of Ge, neutral", "r2SCAN": -0.009, "HSE06": -0.008, "PBEsol": -0.011}, {"member": "P on a site of Ge, at a charge of +1", "r2SCAN": -0.017, "HSE06": -0.017, "PBEsol": -0.019}, {"member": "P on a site of Ge, neutral, with its carrier, as in a heavily doped crystal", "note": "In HSE06 a structure had a closed gap at its one k-point.", "r2SCAN": -0.009, "HSE06": -0.011, "PBEsol": -0.004}, {"member": "Ti on a site of Ge, neutral", "r2SCAN": -0.073, "HSE06": -0.062, "PBEsol": -0.085}, {"member": "V on a site of Ge, at a charge of +1", "note": "In HSE06 a structure had a closed gap at its one k-point. At some sites the cell has almost no gap, so a level is partly filled, and the guest needn't have the cell's charge.", "r2SCAN": -0.008, "HSE06": -0.01, "PBEsol": -0.009}, {"member": "Ga on a site of Ge, at a charge of −1", "r2SCAN": 0.018, "HSE06": 0.018, "PBEsol": 0.019}, {"member": "Ga on a site of Ge, neutral, with its carrier, as in a heavily doped crystal", "note": "In HSE06 a structure had a closed gap at its one k-point.", "r2SCAN": -0.012, "HSE06": -0.018, "PBEsol": -0.008}, {"member": "As on a site of Ge, at a charge of +1", "r2SCAN": -0.009, "HSE06": -0.01, "PBEsol": -0.01}, {"member": "As on a site of Ge, neutral, with its carrier, as in a heavily doped crystal", "note": "In HSE06 a structure had a closed gap at its one k-point.", "r2SCAN": -0.004, "HSE06": -0.008, "PBEsol": 0.008}, {"member": "Se on a site of Ge, neutral", "note": "The two farthest sites differ by 0.044 eV, or 26% of the largest energy near the fault, so the reference is that uncertain.", "r2SCAN": -0.17, "HSE06": -0.187, "PBEsol": -0.141}, {"member": "Zr on a site of Ge, neutral", "note": "The lowest form found isn't the same at every site, so a lower one may have been missed at some. Every method takes the structures that r²SCAN prefers. At one or more sites, PBEsol probably prefers another form, so from its own lowest structures its energies would differ.", "r2SCAN": -0.463, "HSE06": -0.463, "PBEsol": -0.492}, {"member": "In on a site of Ge, at a charge of −1", "r2SCAN": 0.004, "HSE06": 0.006, "PBEsol": 0.009}, {"member": "In on a site of Ge, neutral, with its carrier, as in a heavily doped crystal", "note": "In HSE06 a structure had a closed gap at its one k-point.", "r2SCAN": -0.032, "HSE06": -0.035, "PBEsol": -0.025}, {"member": "Sn on a site of Ge, neutral", "r2SCAN": -0.012, "HSE06": -0.011, "PBEsol": -0.011}, {"member": "Sb on a site of Ge, at a charge of +1", "r2SCAN": -0.024, "HSE06": -0.023, "PBEsol": -0.025}, {"member": "Sb on a site of Ge, neutral, with its carrier, as in a heavily doped crystal", "note": "In HSE06 a structure had a closed gap at its one k-point.", "r2SCAN": -0.015, "HSE06": -0.018, "PBEsol": -0.011}, {"member": "Te on a site of Ge, neutral", "note": "The two farthest sites differ by 0.064 eV, or 27% of the largest energy near the fault, so the reference is that uncertain. The lowest form found isn't the same at every site, so a lower one may have been missed at some.", "r2SCAN": -0.239, "HSE06": -0.386, "PBEsol": -0.155}, {"member": "Hf on a site of Ge, neutral", "r2SCAN": -0.097, "HSE06": -0.085, "PBEsol": -0.107}, {"member": "Tl on a site of Ge, at a charge of −1", "r2SCAN": 0.014, "HSE06": 0.016, "PBEsol": 0.02}, {"member": "Pb on a site of Ge, neutral", "r2SCAN": -0.003, "HSE06": -0.002, "PBEsol": 0.0}, {"member": "Bi on a site of Ge, at a charge of +1", "r2SCAN": -0.013, "HSE06": -0.012, "PBEsol": -0.012}, {"member": "Bi on a site of Ge, neutral, with its carrier, as in a heavily doped crystal", "note": "In HSE06 a structure had a closed gap at its one k-point.", "r2SCAN": -0.022, "HSE06": -0.026, "PBEsol": -0.001}], "agreement": {"margin": 0.01, "all methods": {"on_each_member's_sign": {"agree": 17, "disagree": 0, "too_close_to_tell": 13}, "on_each_pair's_order": {"agree": 297, "disagree": 1, "too_close_to_tell": 137}}, "HSE06 against r2SCAN": {"on_each_member's_sign": {"agree": 19, "disagree": 0, "too_close_to_tell": 11}, "on_each_pair's_order": {"agree": 316, "disagree": 0, "too_close_to_tell": 119}, "mean_difference": -0.00647, "mean_absolute_difference_as_percent_of_the_mean_size": 18.4, "mean_absolute_difference_in_changes_between_members_as_percent_of_their_mean_size": 20.3}, "PBEsol against r2SCAN": {"on_each_member's_sign": {"agree": 17, "disagree": 0, "too_close_to_tell": 13}, "on_each_pair's_order": {"agree": 306, "disagree": 0, "too_close_to_tell": 129}, "mean_difference": 0.00383, "mean_absolute_difference_as_percent_of_the_mean_size": 18.7, "mean_absolute_difference_in_changes_between_members_as_percent_of_their_mean_size": 19.8}}}, {"quantity": "the segregation energy on the next site, 2.0 Å from the fault's middle, in eV", "methods_and_checks": ["Each energy is against a site far from the fault, and is negative where the fault binds the guest. r²SCAN relaxed a member in VASP 6.6.1, with plane waves and PAW, and any other functional is a single point on that structure, scaled to its own volume but for HSE06, which had one k-point and adds r²SCAN's change from that to its mesh. No segregation energy has been checked against a measurement. Any checks and tests that are quoted were made in another program, our DFT code, on like cells. On 33 cases in semiconductors, the two programs' segregation energies differed on average by 0.005 eV (2%) in r²SCAN and 0.004 (2%) in HSE06, and at most by 0.04 of 1.5 eV."], "members": [{"member": "B on a site of Ge, at a charge of −1", "r2SCAN": 0.071, "HSE06": 0.064, "PBEsol": 0.066}, {"member": "B on a site of Ge, neutral, with its carrier, as in a heavily doped crystal", "note": "In HSE06 a structure had a closed gap at its one k-point.", "r2SCAN": 0.05, "HSE06": 0.037, "PBEsol": 0.047}, {"member": "C on a site of Ge, neutral", "r2SCAN": 0.039, "HSE06": 0.029, "PBEsol": 0.025}, {"member": "N on a site of Ge, at a charge of +1", "r2SCAN": -0.014, "HSE06": -0.028, "PBEsol": -0.03}, {"member": "N on a site of Ge, neutral, with its carrier, as in a heavily doped crystal", "note": "In HSE06 a structure had a closed gap at its one k-point.", "r2SCAN": -0.012, "HSE06": -0.021, "PBEsol": -0.028}, {"member": "O on a site of Ge, neutral", "r2SCAN": -0.055, "HSE06": -0.044, "PBEsol": -0.083}, {"member": "Al on a site of Ge, at a charge of −1", "r2SCAN": 0.008, "HSE06": 0.008, "PBEsol": 0.011}, {"member": "Al on a site of Ge, neutral, with its carrier, as in a heavily doped crystal", "note": "In HSE06 a structure had a closed gap at its one k-point.", "r2SCAN": -0.021, "HSE06": -0.027, "PBEsol": -0.016}, {"member": "Si on a site of Ge, neutral", "r2SCAN": 0.01, "HSE06": 0.01, "PBEsol": 0.009}, {"member": "P on a site of Ge, at a charge of +1", "r2SCAN": -0.018, "HSE06": -0.017, "PBEsol": -0.023}, {"member": "P on a site of Ge, neutral, with its carrier, as in a heavily doped crystal", "note": "In HSE06 a structure had a closed gap at its one k-point.", "r2SCAN": -0.013, "HSE06": -0.014, "PBEsol": -0.012}, {"member": "Ti on a site of Ge, neutral", "r2SCAN": -0.106, "HSE06": -0.09, "PBEsol": -0.123}, {"member": "V on a site of Ge, at a charge of +1", "note": "In HSE06 a structure had a closed gap at its one k-point. At some sites the cell has almost no gap, so a level is partly filled, and the guest needn't have the cell's charge.", "r2SCAN": 0.024, "HSE06": 0.017, "PBEsol": 0.028}, {"member": "Ga on a site of Ge, at a charge of −1", "r2SCAN": 0.016, "HSE06": 0.013, "PBEsol": 0.02}, {"member": "Ga on a site of Ge, neutral, with its carrier, as in a heavily doped crystal", "note": "In HSE06 a structure had a closed gap at its one k-point.", "r2SCAN": -0.014, "HSE06": -0.023, "PBEsol": -0.008}, {"member": "As on a site of Ge, at a charge of +1", "r2SCAN": -0.031, "HSE06": -0.029, "PBEsol": -0.033}, {"member": "As on a site of Ge, neutral, with its carrier, as in a heavily doped crystal", "note": "In HSE06 a structure had a closed gap at its one k-point.", "r2SCAN": -0.025, "HSE06": -0.024, "PBEsol": -0.023}, {"member": "Se on a site of Ge, neutral", "note": "The two farthest sites differ by 0.044 eV, or 26% of the largest energy near the fault, so the reference is that uncertain.", "r2SCAN": -0.141, "HSE06": -0.141, "PBEsol": -0.148}, {"member": "Zr on a site of Ge, neutral", "note": "The lowest form found isn't the same at every site, so a lower one may have been missed at some. Every method takes the structures that r²SCAN prefers. At one or more sites, PBEsol probably prefers another form, so from its own lowest structures its energies would differ.", "r2SCAN": -0.093, "HSE06": -0.094, "PBEsol": 0.15}, {"member": "In on a site of Ge, at a charge of −1", "r2SCAN": -0.022, "HSE06": -0.02, "PBEsol": -0.012}, {"member": "In on a site of Ge, neutral, with its carrier, as in a heavily doped crystal", "note": "In HSE06 a structure had a closed gap at its one k-point.", "r2SCAN": -0.057, "HSE06": -0.058, "PBEsol": -0.045}, {"member": "Sn on a site of Ge, neutral", "r2SCAN": -0.031, "HSE06": -0.028, "PBEsol": -0.026}, {"member": "Sb on a site of Ge, at a charge of +1", "r2SCAN": -0.054, "HSE06": -0.048, "PBEsol": -0.052}, {"member": "Sb on a site of Ge, neutral, with its carrier, as in a heavily doped crystal", "note": "In HSE06 a structure had a closed gap at its one k-point.", "r2SCAN": -0.045, "HSE06": -0.042, "PBEsol": -0.041}, {"member": "Te on a site of Ge, neutral", "note": "The two farthest sites differ by 0.064 eV, or 27% of the largest energy near the fault, so the reference is that uncertain. The lowest form found isn't the same at every site, so a lower one may have been missed at some.", "r2SCAN": -0.184, "HSE06": -0.18, "PBEsol": -0.184}, {"member": "Hf on a site of Ge, neutral", "r2SCAN": -0.133, "HSE06": -0.116, "PBEsol": -0.148}, {"member": "Tl on a site of Ge, at a charge of −1", "r2SCAN": -0.03, "HSE06": -0.027, "PBEsol": -0.019}, {"member": "Pb on a site of Ge, neutral", "r2SCAN": -0.048, "HSE06": -0.043, "PBEsol": -0.04}, {"member": "Bi on a site of Ge, at a charge of +1", "r2SCAN": -0.073, "HSE06": -0.065, "PBEsol": -0.069}, {"member": "Bi on a site of Ge, neutral, with its carrier, as in a heavily doped crystal", "note": "In HSE06 a structure had a closed gap at its one k-point.", "r2SCAN": -0.065, "HSE06": -0.059, "PBEsol": -0.058}], "agreement": {"margin": 0.01, "all methods": {"on_each_member's_sign": {"agree": 26, "disagree": 1, "too_close_to_tell": 3}, "on_each_pair's_order": {"agree": 327, "disagree": 29, "too_close_to_tell": 79}}, "HSE06 against r2SCAN": {"on_each_member's_sign": {"agree": 28, "disagree": 0, "too_close_to_tell": 2}, "on_each_pair's_order": {"agree": 363, "disagree": 0, "too_close_to_tell": 72}, "mean_difference": 0.000233, "mean_absolute_difference_as_percent_of_the_mean_size": 11.2, "mean_absolute_difference_in_changes_between_members_as_percent_of_their_mean_size": 13.6}, "PBEsol against r2SCAN": {"on_each_member's_sign": {"agree": 26, "disagree": 1, "too_close_to_tell": 3}, "on_each_pair's_order": {"agree": 337, "disagree": 27, "too_close_to_tell": 71}, "mean_difference": 0.00673, "mean_absolute_difference_as_percent_of_the_mean_size": 30.6, "mean_absolute_difference_in_changes_between_members_as_percent_of_their_mean_size": 42.3}}}]}